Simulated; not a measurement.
{"series": "Adsorption of the compounds SiX4 on α-cristobalite SiO₂(101) with 2.4 OSiMe₃ and 2.4 OH per nm²", "what_changes": "the ligands", "about": "These values are gathered from the members' own records, and the series may have further members that aren't given here. A pair of members is compared in the methods that have both. The methods disagree on it if two put it in opposite orders, each by more than any stated margin, and it's otherwise too close to tell if one is within that margin. Signs are counted likewise. A percentage is null where the mean size is within the margin. Agreement between methods doesn't show that they're right.", "quantities": [{"quantity": "adsorption energy, in eV", "methods_and_checks": ["Plane-wave PAW DFT, with one adsorbate in a periodic slab's cell. A learned potential proposed the poses, r²SCAN+rVV10 relaxed the best, and the other functionals took its lowest structure, which they relaxed again on metals and left as it was elsewhere, so another form may be lower in them. Each value is for the lowest structure found in which the adsorbate stays whole, counted from the clean slab and the free adsorbate, and is negative for binding. A member that reacted in every start, or in effect in its lowest structure, is missing. Reactions weren't searched for and no barrier was calculated, so a member with no remark on a lower product may be only metastable too. Members can also differ in their cell, as each one's coverage shows, and unlike surfaces in their slab's thickness and in how fully they're ended."], "members": [{"member": "SiH4", "note": "0.6 per nm²; no bond to the surface, reaching below the outermost atoms; its class is unchecked against measurements", "r²SCAN+rVV10": -0.28, "rev-vdW-DF2": -0.25, "RPBE-D3": -0.24, "HSE06-D3": -0.35, "ωB97M-V": -0.34}, {"member": "SiF4", "note": "0.6 per nm²; hydrogen-bonded, reaching below the outermost atoms; the search also met a lower product of a reaction, at -0.96 eV in r²SCAN+rVV10; its class is unchecked against measurements", "r²SCAN+rVV10": -0.44, "rev-vdW-DF2": -0.28, "RPBE-D3": -0.23, "HSE06-D3": -0.37, "ωB97M-V": -0.41}, {"member": "SiCl4", "note": "0.6 per nm²; no bond to the surface; its class is unchecked against measurements; its own record has a doubt", "r²SCAN+rVV10": -0.37, "rev-vdW-DF2": -0.34, "RPBE-D3": -0.36, "HSE06-D3": -0.46, "ωB97M-V": -0.44}, {"member": "SiI4", "note": "0.6 per nm²; no bond to the surface, reaching below the outermost atoms; its class is unchecked against measurements; its own record has a doubt", "r²SCAN+rVV10": -0.51, "rev-vdW-DF2": -0.45, "RPBE-D3": -0.5, "HSE06-D3": -0.76, "ωB97M-V": -0.64}, {"member": "SiMe4", "note": "0.6 per nm²; no bond to the surface, reaching below the outermost atoms; its class is unchecked against measurements; its own record has a doubt", "r²SCAN+rVV10": -0.35, "rev-vdW-DF2": -0.32, "RPBE-D3": -0.39, "HSE06-D3": -0.41, "ωB97M-V": -0.42}, {"member": "Si(OEt)4", "note": "0.6 per nm²; hydrogen-bonded, reaching below the outermost atoms; its class is unchecked against measurements", "r²SCAN+rVV10": -0.91, "rev-vdW-DF2": -0.77, "RPBE-D3": -0.78, "HSE06-D3": -0.88, "ωB97M-V": -1.04}], "agreement": {"margin": 0.05, "all methods": {"on_each_member's_sign": {"agree": 6, "disagree": 0}, "on_each_pair's_order": {"agree": 11, "disagree": 2, "too_close_to_tell": 2}}, "rev-vdW-DF2 against r²SCAN+rVV10": {"on_each_member's_sign": {"agree": 6, "disagree": 0}, "on_each_pair's_order": {"agree": 11, "disagree": 1, "too_close_to_tell": 3}, "mean_difference": 0.075, "mean_absolute_difference_as_percent_of_the_mean_size": 15.7, "mean_absolute_difference_in_changes_between_members_as_percent_of_their_mean_size": 27.3}, "RPBE-D3 against r²SCAN+rVV10": {"on_each_member's_sign": {"agree": 6, "disagree": 0}, "on_each_pair's_order": {"agree": 11, "disagree": 2, "too_close_to_tell": 2}, "mean_difference": 0.06, "mean_absolute_difference_as_percent_of_the_mean_size": 15.4, "mean_absolute_difference_in_changes_between_members_as_percent_of_their_mean_size": 44.3}, "HSE06-D3 against r²SCAN+rVV10": {"on_each_member's_sign": {"agree": 6, "disagree": 0}, "on_each_pair's_order": {"agree": 11, "disagree": 1, "too_close_to_tell": 3}, "mean_difference": -0.0617, "mean_absolute_difference_as_percent_of_the_mean_size": 19.9, "mean_absolute_difference_in_changes_between_members_as_percent_of_their_mean_size": 53.2}, "ωB97M-V against r²SCAN+rVV10": {"on_each_member's_sign": {"agree": 6, "disagree": 0}, "on_each_pair's_order": {"agree": 12, "disagree": 0, "too_close_to_tell": 3}, "mean_difference": -0.0717, "mean_absolute_difference_as_percent_of_the_mean_size": 17.1, "mean_absolute_difference_in_changes_between_members_as_percent_of_their_mean_size": 27.3}}}]}